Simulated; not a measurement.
{"material": "P6₃/mmc Hf(10-10) on P2₁/m Bi₂In₄S₉(100)", "family": "metals on semiconductors and insulators", "design": {"substrate": "Bi2In4S9", "film": "Hf", "fit": 1}, "method": "One abrupt interface between two stoichiometric slabs in vacuum, at 0 K, with the film strained to the substrate. Indices are on the axes of each space group's standard setting. Each crystal was relaxed beforehand in r²SCAN+rVV10 in VASP. The learned potential PET-MAD ranked its faces and endings, and with D3 chose the arrangement, and but for magnetic metals and some other magnets set the film's thinning and inner displacements and each slab's far face, which DFT holds as they are. r²SCAN+rVV10 in our DFT code (PAW, 480 eV, dipole correction) relaxed up to 6 Å on each side of the interface, and the same atoms of each slab alone, for up to three pairs of endings. The values are those of the pair with the highest work of separation less the cost of its two cuts, which is the potential's less what the bare slabs gain in DFT. Band edges are those of the unstrained bulk crystals in HSE06, plus any spin–orbit shift from r²SCAN in VASP, lined up by the atoms' potentials in each slab's middle, and followed to the interface along any field there.", "check_against_measurements": {"summary": "The barriers were compared with published measurements on 249 pairs, whatever face was measured and with a pair's two barriers related by its measured gap, and were 0.45 eV off for electrons and 0.53 for holes (root mean square), with the largest misses on wide gaps. Their differences between two substrates under one metal beat predicting none, though for electrons only narrowly without the gaps of over 5 eV, but those between two metals on one substrate didn't: they were 0.44 eV off against 0.38, though 70% of those measured at 0.2 eV or more had the right sign. The works were compared with those of 62 pairs, mostly from liquid drops on ceramics or glass and then raised by 28% (the median by which the solid metals' calculated surface energies exceed their liquids' measured surface tensions), and were 0.76 J/m² too high on average, most of all on nitrides, SiC and diamond, and their differences were worse than predicting none (1.04 against 0.54 J/m²). The dipole is unchecked. Where two metals' barriers were calculated to differ by 0.65 eV or more, the measured difference was typically a third of that, so a ranking of metals is the calculation's, and may not hold in real contacts. The 25 electron barriers that were calculated at 0.6 eV or less, with 1.5 eV or more for holes, were 0.5 eV too low on average. About a fifth of the library was added after this comparison: most of its magnets, ordered alloys and semimetals, every crystal of over 24 atoms, and those with Pr, Nd or a noble gas. Eleven electron barriers with those metals, seven of them Cr's, were then 0.77 eV off, or 0.43 without Cr on BN, which was 2.2 eV too low. Three more were stopped unfinished.", "properties": {"electron barrier": {"bar": "missed, with an error in a change of substrate of 0.63 eV, against a bar of 0.40 and 1.31 for predicting no change", "least_change_taken_as_resolved": "0.65 eV"}, "hole barrier": {"bar": "missed, with an error in a change of substrate of 0.80 eV, against a bar of 0.40 and 1.71 for predicting no change", "least_change_taken_as_resolved": "0.8 eV"}}, "failed": {"a barrier's change between two metals on one substrate": "an error of 0.44 eV, against a bar of 0.40 and 0.38 for predicting no change", "work of separation": "an error in a change of 1.04 J/m², against a bar of 0.45 and 0.54 for predicting no change"}}, "warnings": ["Only those faces of Bi₂In₄S₉ that have small cells were tried, so it may have one of lower energy.", "Nothing tests how far the two crystals would react in time, or whether this interface could be grown. Other faces, endings or oxygen contents can give very different values."], "caution": "Some of these results are doubtful; see the notes after them.", "substrate": {"formula": "Bi2In4S9", "space_group": "P2_1/m", "lattice_lengths_A": [11.127, 3.925, 16.244], "face": "(100)", "cells_in_the_ending": 1, "outer_planes_before_relaxing": "S₂, In₂ at 1.4 Å, S at 2.4 Å, S at 2.9 Å (the cut goes through a plane of S₃, and leaves it partly filled, with S₂)", "on_the_relaxed_bare_face": "each element's outermost atom lies at a depth of 0.0 Å for S, 0.9 Å for In and 5.3 Å for Bi", "hse06_gap_eV": 2.3, "r2scan_rvv10_gap_without_spin_orbit_coupling_eV": 2.06, "spin_orbit_coupling_included": true, "bare_ionisation_energy_eV": 7.45, "bare_electron_affinity_eV": 5.14}, "film": {"formula": "Hf", "space_group": "P6_3/mmc", "lattice_lengths_A": [3.183, 3.183, 5.022], "face": "(10-10)", "cells_in_the_ending": 1, "outer_planes_before_relaxing": "Hf, Hf at 0.9 Å, Hf at 2.8 Å", "note": "The lattice lengths are the unstrained crystal's, and the bare levels the strained film's.", "bare_work_function_eV": 3.99}, "fit": "8 cells of Hf(10-10) on 2 of Bi₂In₄S₉(100), with [2-42-3] along [010], in 127.5 Å² and 200 atoms; the film is strained by +3.1% and −3.3% in the plane and −0.1% along its normal", "values": {"electron_barrier_eV": -0.08, "hole_barrier_eV": 2.38, "work_of_separation_J_per_m2": 2.88, "shortest_distance_across_A": 2.37, "interface_dipole_eV": -1.07}, "standard_errors": {"electron_barrier_eV": 0.2, "hole_barrier_eV": 0.2, "interface_dipole_eV": 0.2}, "definitions": {"electron_barrier_eV": "The substrate's conduction edge less the Fermi level.", "hole_barrier_eV": "The Fermi level less the substrate's valence edge.", "work_of_separation_J_per_m2": "The energy to part the interface into two relaxed slabs, with the film still strained.", "shortest_distance_across_A": "The shortest distance between an atom of the substrate and one of the film.", "interface_dipole_eV": "How far joining raises the film's levels against the substrate's, from where a common vacuum level puts them.", "standard_errors": "Rough allowances for tied endings, a field in a slab, charge in r²SCAN's bands or a semimetal's gap on the k-mesh. They aren't statistical, and leave out the method's own error."}, "search": ["the learned potential PET-MAD, with D3's dispersion, relaxed 32 placings, and has a work of separation of 2.96 J/m² for this one", "Bi₂In₄S₉ ends, before relaxing and in one cell of its face, in S₂, In₂ at 1.4 Å, S at 2.4 Å, S at 2.9 Å (the cut goes through a plane of S₃, and leaves it partly filled, with S₂)", "Hf ends, before relaxing and in one cell of its face, in Hf, Hf at 0.9 Å, Hf at 2.8 Å"], "other_endings": [], "bonding": "shortest distance across 2.37 Å (Hf–S, the film's atom first); contacts within 1.17 times their covalent radii and 0.7 Å of both atoms' shortest: Hf–S 21.2 per nm² at 2.37–2.78 Å, Hf–In 5.5 per nm² at 2.85–3.25 Å", "structure": {"cell_A": [[-7.85, 0.0, 0.0], [-3.925, -16.244, 0.0], [0.0, 0.0, 50.4]], "symbols": "S S In In S S S In S In Bi Bi S S S S S S Bi Bi In S In S S S S S In In In In S S S S S In S In Bi Bi S S S S S S Bi Bi In S In S S S In In S S S S In In S S S In S In Bi Bi S S S S S S Bi Bi In S In S S S S S In In In In S S S S S In S In Bi Bi S S S S S S Bi Bi In S In S S S In In S S Hf Hf Hf Hf Hf Hf Hf Hf Hf Hf Hf Hf Hf Hf Hf Hf Hf Hf Hf Hf Hf Hf Hf Hf Hf Hf Hf Hf Hf Hf Hf Hf Hf Hf Hf Hf Hf Hf Hf Hf Hf Hf Hf Hf Hf Hf Hf Hf Hf Hf Hf Hf Hf Hf Hf Hf Hf Hf Hf Hf Hf Hf Hf Hf Hf Hf Hf Hf Hf Hf Hf Hf Hf Hf Hf Hf Hf Hf Hf Hf", "substrate_atoms": 120, "positions_from_the_learned_potential_A": [[-6.9, -6.98, 7.36], [-4.92, -10.69, 7.02], [-6.88, -11.29, 8.43], [-4.94, -8.28, 8.0], [-6.88, -13.64, 9.14], [-6.87, -9.27, 9.87], [-4.91, -0.3, 10.75], [-4.92, -13.96, 10.77], [-4.9, -11.81, 12.11], [-6.86, -10.22, 12.19], [-6.87, -6.05, 12.31], [-6.87, -0.71, 12.56], [-4.9, -8.28, 12.69], [-4.91, -4.25, 12.64], [-6.87, -14.4, 12.78], [-4.91, -0.18, 14.74], [-6.87, -10.42, 14.82], [-6.87, -6.3, 14.87], [-4.91, -13.84, 14.92], [-4.91, -8.65, 15.26], [-4.91, -4.43, 15.31], [-6.87, -2.83, 15.42], [-6.87, -0.68, 16.71], [-6.87, -14.32, 16.74], [-4.91, -5.01, 17.83], [-6.87, -8.33, 17.88], [-4.91, -11.51, 17.91], [-4.91, -0.84, 18.35], [-6.87, -12.4, 19.14], [-6.87, -6.14, 19.22], [-4.91, -9.27, 19.38], [-4.91, -3.01, 19.47], [-6.87, -14.57, 20.26], [-6.87, -3.9, 20.69], [-4.91, -7.08, 20.72], [-6.87, -10.4, 20.78], [-4.91, -1.09, 21.87], [-4.91, -14.74, 21.9], [-4.91, -12.58, 23.19], [-6.87, -10.98, 23.29], [-6.87, -6.76, 23.34], [-6.87, -1.57, 23.68], [-4.91, -9.11, 23.73], [-4.91, -4.99, 23.79], [-6.87, -15.23, 23.87], [-4.84, -0.86, 26.15], [-6.9, -11.24, 25.96], [-6.81, -7.22, 25.96], [-4.93, -14.42, 25.87], [-4.94, -9.44, 26.35], [-4.95, -5.3, 26.33], [-6.93, -3.79, 26.66], [-6.88, -0.68, 27.85], [-6.81, -14.48, 27.79], [-3.21, -9.32, 28.88], [-5.1, -0.96, 30.09], [-6.29, -7.72, 29.3], [-2.49, -3.4, 29.62], [-5.42, -5.18, 29.84], [-5.22, -11.96, 30.16], [-2.97, -6.98, 7.36], [-8.85, -10.69, 7.02], [-2.96, -11.29, 8.43], [-8.86, -8.28, 8.0], [-10.8, -13.64, 9.14], [-2.95, -9.27, 9.87], [-0.98, -0.3, 10.75], [-8.84, -13.96, 10.77], [-8.83, -11.81, 12.11], [-2.94, -10.22, 12.19], [-2.94, -6.05, 12.31], [-2.94, -0.71, 12.56], [-8.83, -8.28, 12.69], [-8.83, -4.25, 12.64], [-10.79, -14.4, 12.78], [-0.98, -0.18, 14.74], [-2.94, -10.42, 14.82], [-2.94, -6.3, 14.87], [-8.83, -13.84, 14.92], [-8.83, -8.65, 15.26], [-8.83, -4.43, 15.31], [-2.94, -2.83, 15.42], [-2.94, -0.68, 16.71], [-10.79, -14.32, 16.74], [-8.83, -5.01, 17.83], [-2.94, -8.33, 17.88], [-8.83, -11.51, 17.91], [-0.98, -0.84, 18.35], [-10.79, -12.4, 19.14], [-2.94, -6.14, 19.22], [-8.83, -9.27, 19.38], [-0.98, -3.01, 19.47], [-10.79, -14.57, 20.26], [-2.94, -3.9, 20.69], [-8.83, -7.08, 20.72], [-2.94, -10.4, 20.78], [-0.98, -1.09, 21.87], [-8.83, -14.74, 21.9], [-8.83, -12.58, 23.19], [-2.94, -10.98, 23.29], [-2.94, -6.76, 23.34], [-2.94, -1.57, 23.68], [-8.83, -9.11, 23.73], [-8.83, -4.99, 23.79], [-10.79, -15.23, 23.87], [-1.0, -0.86, 25.93], [-2.94, -11.25, 25.92], [-2.98, -7.2, 25.99], [-8.78, -14.45, 25.95], [-8.86, -9.48, 26.31], [-8.87, -5.39, 26.39], [-3.01, -3.91, 27.11], [-2.8, -0.87, 27.93], [-10.83, -14.41, 27.81], [-8.53, -6.47, 28.88], [-0.42, -0.47, 30.71], [-10.01, -11.54, 29.5], [-7.47, -3.05, 29.09], [-2.36, -5.83, 31.67], [-8.07, -9.64, 30.67], [-5.26, -6.22, 43.38], [-2.56, -7.24, 42.48], [-4.03, -5.21, 40.72], [-9.18, -6.23, 39.77], [-5.25, -6.23, 37.95], [-2.55, -7.24, 37.03], [-4.0, -5.17, 35.12], [-9.26, -6.27, 34.05], [-4.77, -6.4, 32.0], [-1.98, -7.9, 30.5], [-7.72, -8.26, 43.38], [-5.02, -9.27, 42.48], [-6.48, -7.24, 40.72], [-3.78, -8.26, 39.77], [-7.7, -8.26, 37.95], [-5.01, -9.27, 37.03], [-6.47, -7.21, 35.24], [-3.83, -8.36, 34.18], [-7.24, -8.14, 32.55], [-4.66, -9.45, 31.03], [-7.23, -14.35, 43.38], [-4.53, -15.37, 42.48], [-5.99, -13.33, 40.72], [-11.14, -14.35, 39.77], [-7.21, -14.35, 37.95], [-4.52, -15.36, 37.03], [-5.96, -13.28, 35.12], [-11.2, -14.4, 34.2], [-7.37, -14.54, 32.77], [-4.86, -14.37, 31.24], [-10.17, -10.29, 43.38], [-7.47, -11.3, 42.48], [-8.93, -9.27, 40.72], [-6.23, -10.29, 39.77], [-10.16, -10.29, 37.95], [-7.46, -11.3, 37.03], [-8.88, -9.16, 35.22], [-6.21, -10.29, 34.33], [-9.83, -10.15, 32.6], [-7.19, -11.76, 31.69], [-5.75, -0.13, 43.38], [-3.05, -1.15, 42.48], [-8.44, -15.36, 40.72], [-1.82, -0.13, 39.77], [-5.74, -0.14, 37.95], [-3.04, -1.15, 37.03], [-8.46, -15.35, 35.29], [-1.8, -0.26, 34.23], [-6.08, -0.05, 32.15], [-2.9, -0.84, 31.22], [-4.77, -12.32, 43.38], [-9.92, -13.33, 42.48], [-3.54, -11.3, 40.72], [-8.69, -12.32, 39.77], [-4.76, -12.32, 37.95], [-9.91, -13.33, 37.03], [-3.48, -11.26, 35.33], [-8.7, -12.29, 34.34], [-4.37, -11.93, 32.69], [-9.84, -13.32, 31.75], [-8.21, -2.16, 43.38], [-5.51, -3.18, 42.48], [-6.97, -1.15, 40.72], [-4.27, -2.17, 39.77], [-8.19, -2.17, 37.95], [-5.5, -3.18, 37.03], [-7.0, -1.2, 35.16], [-4.36, -1.94, 34.18], [-8.0, -2.34, 32.42], [-5.3, -3.17, 31.37], [-2.81, -4.19, 43.38], [-7.96, -5.21, 42.48], [-1.58, -3.18, 40.72], [-6.73, -4.2, 39.77], [-2.8, -4.2, 37.95], [-7.95, -5.21, 37.03], [-1.54, -3.23, 35.22], [-6.64, -4.46, 33.95], [-2.71, -3.63, 32.58], [-7.79, -5.25, 31.08]], "relaxed_positions_A": [[-6.9, -6.98, 7.36], [-4.92, -10.69, 7.02], [-6.88, -11.29, 8.43], [-4.94, -8.28, 8.0], [-6.88, -13.64, 9.14], [-6.87, -9.27, 9.87], [-4.91, -0.3, 10.75], [-4.92, -13.96, 10.77], [-4.9, -11.81, 12.11], [-6.86, -10.22, 12.19], [-6.87, -6.05, 12.31], [-6.87, -0.71, 12.56], [-4.9, -8.28, 12.69], [-4.91, -4.25, 12.64], [-6.87, -14.4, 12.78], [-4.91, -0.18, 14.74], [-6.87, -10.42, 14.82], [-6.87, -6.3, 14.87], [-4.91, -13.84, 14.92], [-4.91, -8.65, 15.26], [-4.91, -4.43, 15.31], [-6.87, -2.83, 15.42], [-6.87, -0.68, 16.71], [-6.87, -14.32, 16.74], [-4.91, -5.01, 17.83], [-6.87, -8.33, 17.88], [-4.91, -11.51, 17.91], [-4.91, -0.84, 18.35], [-6.87, -12.4, 19.14], [-6.87, -6.14, 19.22], [-4.91, -9.27, 19.38], [-4.91, -3.01, 19.47], [-6.87, -14.57, 20.26], [-6.87, -3.9, 20.69], [-4.91, -7.08, 20.72], [-6.87, -10.4, 20.78], [-4.91, -1.09, 21.87], [-4.91, -14.74, 21.9], [-4.91, -12.58, 23.19], [-6.87, -10.98, 23.29], [-6.87, -6.76, 23.34], [-6.87, -1.57, 23.68], [-4.91, -9.11, 23.73], [-4.91, -4.99, 23.79], [-6.87, -15.23, 23.87], [-4.83, -0.85, 26.12], [-6.9, -11.27, 25.95], [-6.8, -7.23, 25.94], [-4.92, -14.41, 25.91], [-4.98, -9.41, 26.42], [-4.94, -5.3, 26.4], [-6.91, -3.79, 26.63], [-6.88, -0.71, 27.85], [-6.81, -14.5, 27.82], [-3.14, -9.33, 28.81], [-5.05, -0.98, 30.03], [-6.24, -7.69, 29.27], [-2.51, -3.43, 29.63], [-5.35, -5.16, 29.73], [-5.25, -11.99, 30.11], [-2.97, -6.98, 7.36], [-8.85, -10.69, 7.02], [-2.96, -11.29, 8.43], [-8.86, -8.28, 8.0], [-10.8, -13.64, 9.14], [-2.95, -9.27, 9.87], [-0.98, -0.3, 10.75], [-8.84, -13.96, 10.77], [-8.83, -11.81, 12.11], [-2.94, -10.22, 12.19], [-2.94, -6.05, 12.31], [-2.94, -0.71, 12.56], [-8.83, -8.28, 12.69], [-8.83, -4.25, 12.64], [-10.79, -14.4, 12.78], [-0.98, -0.18, 14.74], [-2.94, -10.42, 14.82], [-2.94, -6.3, 14.87], [-8.83, -13.84, 14.92], [-8.83, -8.65, 15.26], [-8.83, -4.43, 15.31], [-2.94, -2.83, 15.42], [-2.94, -0.68, 16.71], [-10.79, -14.32, 16.74], [-8.83, -5.01, 17.83], [-2.94, -8.33, 17.88], [-8.83, -11.51, 17.91], [-0.98, -0.84, 18.35], [-10.79, -12.4, 19.14], [-2.94, -6.14, 19.22], [-8.83, -9.27, 19.38], [-0.98, -3.01, 19.47], [-10.79, -14.57, 20.26], [-2.94, -3.9, 20.69], [-8.83, -7.08, 20.72], [-2.94, -10.4, 20.78], [-0.98, -1.09, 21.87], [-8.83, -14.74, 21.9], [-8.83, -12.58, 23.19], [-2.94, -10.98, 23.29], [-2.94, -6.76, 23.34], [-2.94, -1.57, 23.68], [-8.83, -9.11, 23.73], [-8.83, -4.99, 23.79], [-10.79, -15.23, 23.87], [-1.01, -0.85, 25.89], [-2.96, -11.29, 25.89], [-2.98, -7.19, 25.97], [-8.77, -14.43, 26.0], [-8.9, -9.54, 26.36], [-8.85, -5.39, 26.42], [-2.97, -3.86, 27.09], [-2.77, -0.9, 27.95], [-10.82, -14.42, 27.83], [-8.56, -6.44, 28.85], [-0.35, -0.45, 30.66], [-10.05, -11.53, 29.62], [-7.46, -3.06, 29.12], [-2.38, -5.83, 31.65], [-8.02, -9.6, 30.57], [-5.28, -6.27, 43.36], [-2.57, -7.29, 42.47], [-4.04, -5.25, 40.7], [-9.19, -6.27, 39.75], [-5.26, -6.27, 37.93], [-2.56, -7.28, 37.01], [-4.0, -5.18, 35.1], [-9.3, -6.42, 33.96], [-4.81, -6.38, 31.92], [-1.99, -7.88, 30.52], [-7.73, -8.3, 43.36], [-5.03, -9.32, 42.47], [-6.49, -7.28, 40.7], [-3.79, -8.3, 39.75], [-7.72, -8.3, 37.93], [-5.02, -9.32, 37.01], [-6.52, -7.23, 35.22], [-3.92, -8.46, 34.08], [-7.16, -8.17, 32.48], [-4.59, -9.5, 30.96], [-7.24, -14.39, 43.36], [-4.54, -15.41, 42.47], [-6.0, -13.37, 40.7], [-11.15, -14.39, 39.75], [-7.23, -14.39, 37.93], [-4.53, -15.41, 37.01], [-5.97, -13.35, 35.14], [-11.2, -14.42, 34.19], [-7.27, -14.53, 32.77], [-4.78, -14.36, 31.19], [-10.18, -10.33, 43.36], [-7.48, -11.35, 42.47], [-8.95, -9.31, 40.7], [-6.25, -10.33, 39.75], [-10.17, -10.33, 37.93], [-7.47, -11.35, 37.01], [-8.96, -9.24, 35.23], [-6.3, -10.35, 34.36], [-9.8, -10.16, 32.56], [-7.26, -11.77, 31.6], [-5.77, -0.18, 43.36], [-3.07, -1.19, 42.47], [-8.46, -15.4, 40.7], [-1.83, -0.18, 39.75], [-5.75, -0.18, 37.93], [-3.06, -1.19, 37.01], [-8.47, -15.39, 35.23], [-1.79, -0.31, 34.2], [-6.01, -0.15, 32.21], [-2.85, -0.83, 31.17], [-4.78, -12.36, 43.36], [-9.93, -13.38, 42.47], [-3.55, -11.34, 40.7], [-8.7, -12.36, 39.75], [-4.77, -12.36, 37.93], [-9.92, -13.38, 37.01], [-3.54, -11.34, 35.31], [-8.72, -12.36, 34.34], [-4.38, -11.93, 32.64], [-9.78, -13.44, 31.72], [-8.22, -2.21, 43.36], [-5.52, -3.23, 42.47], [-6.98, -1.19, 40.7], [-4.28, -2.21, 39.75], [-8.21, -2.21, 37.93], [-5.51, -3.22, 37.01], [-6.99, -1.25, 35.17], [-4.32, -2.06, 34.25], [-8.0, -2.32, 32.38], [-5.28, -3.17, 31.35], [-2.82, -4.24, 43.36], [-7.97, -5.26, 42.47], [-1.59, -3.22, 40.7], [-6.74, -4.24, 39.75], [-2.81, -4.24, 37.93], [-7.96, -5.25, 37.01], [-1.55, -3.28, 35.22], [-6.65, -4.49, 33.9], [-2.65, -3.63, 32.58], [-7.78, -5.31, 31.08]], "largest_force_eV_per_A": 0.072}, "notes_on_the_results": {"known_limit": "Against measurements of liquid metals on crystals with a gap, this method's works of separation did worse than predicting no change. They are those of ideal, clean faces, and can be many times the measured ones, above all on diamond, SiC and nitrides. Bi₂In₄S₉'s gap here, which adds spin–orbit shifts from r²SCAN in VASP to HSE06's edges at a set of k-points, is probably wider than HSE06's own. ", "warnings": ["Bi₂In₄S₉'s bare levels, and so the dipole, are those of its partly filled plane, and may be far from a real surface's. So may the line-up, where the crystals hardly bond.", "The Fermi level has reached r²SCAN's own conduction band, whose carriers hold it back, so the barriers are less sure. The edges are read just behind the relaxed atoms.", "A negative barrier's size isn't reliable, since the edges were corrected after the charge had settled, and the k-mesh misses the band's extremum. It means that there is little or no barrier, and that the other is about the gap.", "The joined cell has rearranged, moving an atom of In in Bi₂In₄S₉ by 4.7 Å and an atom of Hf in Hf by 1.3 Å, and another search could end elsewhere.", "The crystals have begun to react or mix, and the values include that. These atoms have lost at least half of their shortest bonds to their own crystal, and are bonded to the other: 4 S of Bi₂In₄S₉ (from In to Hf) and 1 In of Bi₂In₄S₉ (from S to Hf)."]}, "run_times": ["structure search with the learned potential PET-MAD and D3 (200 atoms): 567 s on 16 vCPUs (AMD EPYC).", "r²SCAN+rVV10 potentials and edges of a bulk crystal in our DFT code (30 atoms): 28 s on 16 vCPUs (AMD EPYC).", "HSE06 band edges of a bulk crystal in our DFT code (30 atoms): 12 s on 60 vCPUs (AMD EPYC).", "r²SCAN+rVV10 relaxation of a slab in our DFT code, 3 runs (80 to 200 atoms): 152 to 1,325 s each on 16 vCPUs (AMD EPYC, Intel Xeon).", "r²SCAN+rVV10 single point of a slab in our DFT code (200 atoms): 422 s on 60 vCPUs (Intel Xeon).", "r²SCAN+rVV10 single point of a slab in our DFT code, 2 runs (80 to 120 atoms): 128 to 147 s each on 16 vCPUs (AMD EPYC)."]}